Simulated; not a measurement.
{"series": "Core-level shifts of the host's atoms around a guest on a site of As next to a vacancy of As in zinc-blende GaAs", "what_changes": "the guest and the charge, and with them at times the shape or the kind of site", "about": "These values are gathered from the members' own records, and the series may have further members that aren't given here. A pair of members is compared in the methods that have both. The methods disagree on it if two put it in opposite orders, each by more than any stated margin, and it's otherwise too close to tell if one is within that margin. Signs are counted likewise. A percentage is null where the mean size is within the margin. Agreement between methods doesn't show that they're right.", "quantities": [{"quantity": "the Ga 2p shift of the defect's own Ga, or else of the one whose bonds it changes most, or if our count of bonds finds none, of the one within 5.5 Å that has the largest initial-state shift, against its own site in the perfect crystal (or, if it's on none, the mean of the sites), in eV", "methods_and_checks": ["Each is a ΔSCF shift in VASP, with a whole core hole, on r²SCAN's structure in a cell of 216 sites, and is positive for a higher binding energy. A small v is a vacancy. This method missed its lab check: r²SCAN's shifts of hosts' atoms were a mean 56% off those measured for the same bonds at surfaces, at interfaces and in films, mostly too large at charged defects and too small at neutral ones, and its shifts of guests were 89% off. That of Si–H in silicon had the wrong sign, and no metal's line was checked. With one k-point, atoms that should be alike beside a deep defect in silicon can differ in their places and shifts, and the most shifted of them is the one given. This host's narrow gap probably gives it the same error."], "members": [{"member": "C_As–v_As(+2)", "note": "The Ga is on or near a site of its own, 2.0 Å from the nearest part of the defect, and has 1 C at 1.98 Å and 2 As at 2.46 Å.", "r²SCAN": 0.85, "HSE06": 0.91, "PBEsol": 0.79}, {"member": "C_As–v_As(0)", "note": "The Ga is on or near a site of its own, 2.0 Å from the nearest part of the defect, and has 1 C at 1.98 Å and 2 As at 2.46 Å.", "r²SCAN": 0.42, "HSE06": 0.48, "PBEsol": 0.37}, {"member": "N_As–v_As(+1)", "note": "The Ga is on or near a site of its own, 2.0 Å from the nearest part of the defect, and has 1 N at 1.97 Å and 2 As at 2.45 Å. With the hole the lowest empty level lies only 0.16 eV in PBEsol above the highest filled one, at this k-point. So some charge may have fallen towards that hole, or another final state may lie close by, and this shift is less sure.", "r²SCAN": 1.05, "HSE06": 1.15, "PBEsol": 0.93}, {"member": "N_As–v_As(+3)", "note": "The Ga is on or near a site of its own, 2.0 Å from the nearest part of the defect, and has 1 N at 1.97 Å and 2 As at 2.45 Å. With the hole the lowest empty level lies only 0.13 eV in r²SCAN and 0.06 eV in PBEsol above the highest filled one, at this k-point. So some charge may have fallen towards that hole, or another final state may lie close by, and this shift is less sure.", "r²SCAN": 1.49, "HSE06": 1.59, "PBEsol": 1.37}, {"member": "N_As–v_As(-1)", "note": "The Ga is on or near a site of its own, 2.1 Å from the nearest part of the defect, and has 1 N at 2.11 Å, 2 As at 2.54 to 2.72 Å and 1 Ga at 2.86 Å.", "r²SCAN": -0.31, "HSE06": -0.27, "PBEsol": -0.32}, {"member": "Si_As–v_As(+2)", "note": "The Ga is on or near a site of its own, 2.3 Å from the nearest part of the defect, and has 1 Si at 2.33 Å and 2 As at 2.41 Å.", "r²SCAN": 0.47, "HSE06": 0.55, "PBEsol": 0.43}, {"member": "Si_As–v_As(0)", "note": "The Ga is on or near a site of its own, 2.3 Å from the nearest part of the defect, and has 1 Si at 2.34 Å and 2 As at 2.42 Å.", "r²SCAN": -0.03, "HSE06": 0.06, "PBEsol": -0.06}, {"member": "Te_As–v_As(+2)", "note": "The Ga is on or near a site of its own, 1.9 Å from the nearest part of the defect, and has 2 As at 2.51 Å, 1 Ga at 2.83 Å and 1 Te at 2.94 Å. With the hole the far atoms feel only part of the charge that they do of a hole in the perfect crystal (75% in PBEsol). So some charge may have fallen towards that hole, or another final state may lie close by, and this shift is less sure.", "r²SCAN": 0.43, "HSE06": 0.5, "PBEsol": 0.39}], "agreement": {"margin": 0.1, "all methods": {"on_each_member's_sign": {"agree": 7, "disagree": 0, "too_close_to_tell": 1}, "on_each_pair's_order": {"agree": 25, "disagree": 0, "too_close_to_tell": 3}}, "HSE06 against r²SCAN": {"on_each_member's_sign": {"agree": 7, "disagree": 0, "too_close_to_tell": 1}, "on_each_pair's_order": {"agree": 25, "disagree": 0, "too_close_to_tell": 3}, "mean_difference": 0.075, "mean_absolute_difference_as_percent_of_the_mean_size": 11.9, "mean_absolute_difference_in_changes_between_members_as_percent_of_their_mean_size": 3.7}, "PBEsol against r²SCAN": {"on_each_member's_sign": {"agree": 7, "disagree": 0, "too_close_to_tell": 1}, "on_each_pair's_order": {"agree": 25, "disagree": 0, "too_close_to_tell": 3}, "mean_difference": -0.0587, "mean_absolute_difference_as_percent_of_the_mean_size": 9.3, "mean_absolute_difference_in_changes_between_members_as_percent_of_their_mean_size": 6.7}}}, {"quantity": "the As 3d shift of any As that is bonded to H, or else of the defect's own As, or else of the one whose bonds it changes most, or if our count of bonds finds none, of the one within 5.5 Å that has the largest initial-state shift, against its own site in the perfect crystal (or, if it's on none, the mean of the sites), in eV", "methods_and_checks": ["Each is a ΔSCF shift in VASP, with a whole core hole, on r²SCAN's structure in a cell of 216 sites, and is positive for a higher binding energy. A small v is a vacancy. This method missed its lab check: r²SCAN's shifts of hosts' atoms were a mean 56% off those measured for the same bonds at surfaces, at interfaces and in films, mostly too large at charged defects and too small at neutral ones, and its shifts of guests were 89% off. That of Si–H in silicon had the wrong sign, and no metal's line was checked. This PAW file for As freezes the shallow 3d shell that holds the hole, which can put its shifts off, above all beside O or F. With one k-point, atoms that should be alike beside a deep defect in silicon can differ in their places and shifts, and the most shifted of them is the one given. This host's narrow gap probably gives it the same error."], "members": [{"member": "C_As–v_As(+2)", "note": "The As is on or near a site of its own, 4.0 Å from the nearest part of the defect, and has 4 Ga at 2.39 to 2.50 Å. It was chosen for its initial-state shift.", "r²SCAN": 0.58, "HSE06": 0.6, "PBEsol": 0.54}, {"member": "C_As–v_As(0)", "note": "The As is on or near a site of its own, 4.0 Å from the nearest part of the defect, and has 4 Ga at 2.41 to 2.48 Å. It was chosen for its initial-state shift.", "r²SCAN": 0.15, "HSE06": 0.16, "PBEsol": 0.12}, {"member": "N_As–v_As(+1)", "note": "The As is on or near a site of its own, 3.9 Å from the nearest part of the defect, and has 4 Ga at 2.45 to 2.51 Å. It was chosen for its initial-state shift.", "r²SCAN": 0.4, "HSE06": 0.41, "PBEsol": 0.36}, {"member": "N_As–v_As(+3)", "note": "The As is on or near a site of its own, 3.9 Å from the nearest part of the defect, and has 4 Ga at 2.45 to 2.51 Å. It was chosen for its initial-state shift.", "r²SCAN": 0.78, "HSE06": 0.8, "PBEsol": 0.73}, {"member": "N_As–v_As(-1)", "note": "The As is on or near a site of its own, 3.9 Å from the nearest part of the defect, and has 4 Ga at 2.43 to 2.54 Å. It was chosen for its initial-state shift.", "r²SCAN": -0.43, "HSE06": -0.43, "PBEsol": -0.41}, {"member": "Si_As–v_As(+2)", "note": "The As is on or near a site of its own, 4.0 Å from the nearest part of the defect, and has 4 Ga at 2.39 to 2.50 Å. It was chosen for its initial-state shift.", "r²SCAN": 0.61, "HSE06": 0.63, "PBEsol": 0.57}, {"member": "Si_As–v_As(0)", "note": "The As is on or near a site of its own, 4.1 Å from the nearest part of the defect, and has 4 Ga at 2.40 to 2.48 Å. It was chosen for its initial-state shift.", "r²SCAN": 0.19, "HSE06": 0.2, "PBEsol": 0.16}, {"member": "Te_As–v_As(+2)", "note": "The As is on or near a site of its own, 4.0 Å from the nearest part of the defect, and has 4 Ga at 2.40 to 2.49 Å. It was chosen for its initial-state shift.", "r²SCAN": 0.62, "HSE06": 0.64, "PBEsol": 0.57}], "agreement": {"margin": 0.1, "all methods": {"on_each_member's_sign": {"agree": 8, "disagree": 0}, "on_each_pair's_order": {"agree": 24, "disagree": 0, "too_close_to_tell": 4}}, "HSE06 against r²SCAN": {"on_each_member's_sign": {"agree": 8, "disagree": 0}, "on_each_pair's_order": {"agree": 24, "disagree": 0, "too_close_to_tell": 4}, "mean_difference": 0.0138, "mean_absolute_difference_as_percent_of_the_mean_size": 2.9, "mean_absolute_difference_in_changes_between_members_as_percent_of_their_mean_size": 1.9}, "PBEsol against r²SCAN": {"on_each_member's_sign": {"agree": 8, "disagree": 0}, "on_each_pair's_order": {"agree": 24, "disagree": 0, "too_close_to_tell": 4}, "mean_difference": -0.0325, "mean_absolute_difference_as_percent_of_the_mean_size": 8.0, "mean_absolute_difference_in_changes_between_members_as_percent_of_their_mean_size": 5.1}}}]}